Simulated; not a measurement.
{"formula": "RaSeO3", "space_group": "P2_1/m", "property": "band gap", "method": {"name": "HSE06, without phonons or spin–orbit coupling, but for the values that name the coupling", "program": "dft", "known_error": "In our tests on crystals other than halides to which it gave 4 to 6 eV, HSE06 missed 14 measured band gaps by 0.4 eV on average, nearly always too narrow, and 28 edges of absorption by as much, either way."}, "notes": ["HSE06's band edges were sought on its k-mesh, at points where the ground state's bands lie at or near their edges, and where its own levels pointed to a narrower gap. So a place that symmetry doesn't fix is usually taken from those bands, and is only rough.", "The change that spin–orbit coupling makes to the gap is from HSE06 made self-consistent with it.", "Coordinates of k are in the reciprocal axes of the conventional cell.", "The remaining notes are on the crystal's structure and ground state.", "Nearly all the compounds of Ra from which the hull is built are copies of like elements' compounds, so a missing competing phase is likelier than usual."], "values": {"band_gap_eV": 5.4, "gap_type": "direct", "valence_top_at": "near k = (0.5, 0.3, −0.5)", "conduction_bottom_at": "near k = (0.5, 0.3, −0.5)", "least_direct_gap_eV": 5.4, "band_gap_with_spin_orbit_eV": 5.39, "least_direct_gap_with_spin_orbit_eV": 5.39}, "structure": {"cell": {"a": 4.838, "b": 5.765, "c": 7.051, "beta": 107.38}, "sites": [["Ra", "2e", 0.1561, 0.25, 0.2903], ["Se", "2e", 0.4327, 0.25, 0.8363], ["O", "2e", 0.7977, 0.25, 0.8785], ["O", "4f", 0.3251, 0.0209, 0.6796]], "relaxed_in": "r²SCAN", "starting_structure": "a guess, made by putting other elements into another crystal's structure, with its cell estimated from like compounds, by learned potentials and a fit to DFT's volumes"}, "ground_state": {"method": "r²SCAN", "program": "dft", "energy_above_hull_meV_per_atom": 0, "band_gap_eV": 4.47, "band_gap_with_spin_orbit_eV": 4.46, "magnetic_order": "none"}, "run_times": {"this_property": ["HSE06 single point with band energies, 2 runs (10 atoms): 10 s (24 k-points, bands at 1 k-point) and 12 s (30 k-points, bands at 7 k-points) on 16 vCPUs (Intel Xeon).", "HSE06+SOC single point with band energies (10 atoms, 24 k-points, bands at 1 k-point): 3.9 min on 32 vCPUs (Intel Xeon).", "Together these used 2.2 vCPU-hours."]}}